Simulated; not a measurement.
{"formula": "Na6IrO6", "space_group": "R-3", "property": "magnetic ordering temperature, exchange couplings and magnons", "method": {"name": "r²SCAN fit to collinear orders' energies, with a classical Monte Carlo", "program": "The DFT code and UppASD 6.0.2", "known_error": "On insulators in our tests, it came within a quarter of the measured ordering temperature for 8 of 17, and was mostly too high."}, "notes": ["The couplings are from the energies of collinear orders, with the relaxed crystal held. 6 runs were made, in cells of up to 26 atoms. The k-meshes have 32 points.", "They are fitted to E = −Σ J e·e over pairs of unit vectors, so a positive J favours parallel spins. There are 3 couplings, out to 7.3 Å, which take in those of longer bonds. They have as many terms as there are energies, so nothing tests the fit.", "The magnons are from linear spin-wave theory without anisotropy.", "The Curie–Weiss temperature is much rougher than an ordering temperature, and can have the wrong sign where couplings compete.", "A coupling's neighbours are the number of such pairs that an atom of its first site has, on average.", "With the same couplings, quantum spins S would have mean-field and Curie–Weiss temperatures (S + 1)/S times as large as these classical ones.", "The values leave out spin–orbit coupling.", "The remaining notes are on the crystal's structure and ground state.", "With spin–orbit coupling a gap in r²SCAN is usually too narrow, so it needn't be nearer the real one than the gap without.", "The magnetic orders were compared without spin–orbit coupling, which is strong on Ir, and can change which is lowest.", "r²SCAN can choose the wrong magnetic order, or give one to a crystal that really has none."], "caution": "The crystal's structure or ground state is in some doubt; see the notes after the results.", "values": {"neel_temperature_K": 66, "mean_field_temperature_K": 91, "curie_weiss_temperature_K": -98, "model_keeps_the_order": true, "magnon_bandwidth_meV": 16, "fastest_magnon_speed_km_per_s": 8.6, "slowest_magnon_speed_km_per_s": 6.4, "mean_spins_with_what_they_induce_μB": {"Ir": 3.0}, "chief_couplings": [{"pair": "Ir–Ir", "distance_Å": 5.66, "neighbours": 6, "spins": "opposed", "J_meV": -3.92}, {"pair": "Ir–Ir", "distance_Å": 7.07, "neighbours": 6, "spins": "parallel", "J_meV": -0.15}, {"pair": "Ir–Ir", "distance_Å": 7.34, "neighbours": 2, "spins": "opposed", "J_meV": -0.44}]}, "structure": {"cell": {"a": 8.842, "c": 7.336}, "sites": [["Na", "18f", 0.0483, 0.2617, 0.6696], ["Ir", "3a", 0, 0, 0], ["O", "18f", 0.0448, 0.1982, 0.1567]], "relaxed_in": "r²SCAN", "starting_structure": "a guess, made by putting other elements into another crystal's structure, and relaxing or resizing it with learned potentials"}, "ground_state": {"method": "r²SCAN", "program": "dft", "energy_above_hull_meV_per_atom": 0, "magnetic_order": "antiferromagnetic"}, "notes_on_the_results": {"notes": ["All of one atom's couplings add up to: Ir +23.5 meV. In such a sum each counts as positive where it favours this order. In the model, parallel spins lie 24 meV per spin above this order, with the structure held.", "In the model this order is stable against every small turn, so no spiral, canting or other order lies lower.", "The remaining notes are on the crystal's structure and ground state.", "Without a U, the gap in r²SCAN of a compound with moments on an open d shell can be several times too narrow."]}, "run_times": {"this_property": ["r²SCAN single point, 2 runs (26 atoms, 32 k-points, spin-polarised): 8 to 12 s each on 4 vCPUs.", "r²SCAN single point, 4 runs (26 atoms, 32 k-points, spin-polarised): 6 to 9 s each on 16 vCPUs, summing to 30 s.", "UppASD, classical Heisenberg Monte Carlo temperature scan with the model's ground state and spin waves (2 spins and 14 couplings per cell, supercells of some thousands of spins): 26 s on 16 vCPUs (AMD EPYC).", "Together these used 16 vCPU-minutes."]}}